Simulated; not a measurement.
{"series": "The 180° wall on (010), with the tetragonal pattern reversed and the polar layers in register, which is locally Pbca, moving so that the threefold oxygens pass through the cations' plane, into the next tetrahedron along c, with Si in place of a cation paired with a vacancy of O, neutral, at (0, 0, 0) and (0.25, −0.25, 0.25) of the non-polar parent's cell, in a supercell of 168 sites", "what_changes": "the crystal", "about": "These values are gathered from the members' own records, and the series may have further members that aren't given here. A pair of members is compared in the methods that have both. The methods disagree on it if two put it in opposite orders, each by more than any stated margin, and it's otherwise too close to tell if one is within that margin. Signs are counted likewise. A percentage is null where the mean size is within the margin. Agreement between methods doesn't show that they're right.", "quantities": [{"quantity": "the defect's binding energy to the wall, in eV", "methods_and_checks": ["Plane-wave PAW DFT at 0 K in the DFT code. The structures are r²SCAN+rVV10's, and the other methods are single points on those, scaled to their own lattices. No measured binding energy was found. In cells of 1.5 to 2.25 times the area, those of 54 cases in wurtzites changed on average by 7% of their mean size (one more took another form), three in PbTiO₃ by 27% and nine in HfO₂ by 23%."], "members": [{"member": "HfO₂", "note": "The defect's own distortion blurs where the wall lies, so the wall's places are only numbered, as the bands join them. A wall can slide as it relaxes, and several starts can end as one, so the numbered places needn't be those where it was put, nor evenly spaced.", "r²SCAN+rVV10": -0.022, "r²SCAN": -0.021, "PBEsol": 0.073, "LDA": 0.053, "HSE06": -0.021}, {"member": "Hf₀.₅Zr₀.₅O₂ (ordered, in planes that alternate along c)", "note": "Deep in A the defect shifted 1 of the rows beside it by over a third of a reversal. Deep in B the defect shifted 1 of the rows beside it by over a third of a reversal. ", "r²SCAN+rVV10": -0.027, "r²SCAN": -0.027, "PBEsol": -0.023, "LDA": -0.023, "HSE06": -0.027}], "agreement": {"margin": 0.02, "all methods": {"on_each_member's_sign": {"agree": 1, "disagree": 1}, "on_each_pair's_order": {"agree": 0, "disagree": 0, "too_close_to_tell": 1}}, "r²SCAN against r²SCAN+rVV10": {"on_each_member's_sign": {"agree": 2, "disagree": 0}, "on_each_pair's_order": {"agree": 0, "disagree": 0, "too_close_to_tell": 1}, "mean_difference": 0.0005, "mean_absolute_difference_as_percent_of_the_mean_size": 2.0, "mean_absolute_difference_in_changes_between_members_as_percent_of_their_mean_size": null}, "PBEsol against r²SCAN+rVV10": {"on_each_member's_sign": {"agree": 1, "disagree": 1}, "on_each_pair's_order": {"agree": 0, "disagree": 0, "too_close_to_tell": 1}, "mean_difference": 0.0495, "mean_absolute_difference_as_percent_of_the_mean_size": 202.0, "mean_absolute_difference_in_changes_between_members_as_percent_of_their_mean_size": null}, "LDA against r²SCAN+rVV10": {"on_each_member's_sign": {"agree": 1, "disagree": 1}, "on_each_pair's_order": {"agree": 0, "disagree": 0, "too_close_to_tell": 1}, "mean_difference": 0.0395, "mean_absolute_difference_as_percent_of_the_mean_size": 161.2, "mean_absolute_difference_in_changes_between_members_as_percent_of_their_mean_size": null}, "HSE06 against r²SCAN+rVV10": {"on_each_member's_sign": {"agree": 2, "disagree": 0}, "on_each_pair's_order": {"agree": 0, "disagree": 0, "too_close_to_tell": 1}, "mean_difference": 0.0005, "mean_absolute_difference_as_percent_of_the_mean_size": 2.0, "mean_absolute_difference_in_changes_between_members_as_percent_of_their_mean_size": null}}}, {"quantity": "the barrier of the step through the defect, as the mean of its two directions, less the clean wall's, in eV", "methods_and_checks": ["Plane-wave PAW DFT at 0 K in the DFT code. The structures are r²SCAN+rVV10's, and the other methods are single points on those, scaled to their own lattices. These barriers are for a periodic cell, and none has been checked against a measurement. In AlN eight defects' effects on one changed by 100% of their mean size, on average, in a cell of twice the area."], "members": [{"member": "HfO₂", "note": "The defect's own distortion blurs where the wall lies, so the wall's places are only numbered, as the bands join them. A wall can slide as it relaxes, and several starts can end as one, so the numbered places needn't be those where it was put, nor evenly spaced. Switching carries one part of the defect along, and a wall that leaves it behind wasn't calculated.", "r²SCAN+rVV10": -0.162, "r²SCAN": -0.164, "PBEsol": -0.175, "LDA": -0.215, "HSE06": -0.213}, {"member": "Hf₀.₅Zr₀.₅O₂ (ordered, in planes that alternate along c)", "note": "Deep in A the defect shifted 1 of the rows beside it by over a third of a reversal. Deep in B the defect shifted 1 of the rows beside it by over a third of a reversal. Band 3 has more humps than its images resolve, so a lower form or path may have been missed. Switching carries one part of the defect along, and a wall that leaves it behind wasn't calculated.", "r²SCAN": -0.073, "PBEsol": -0.178, "LDA": -0.185, "HSE06": -0.13}]}, {"quantity": "the highest climb to pass the defect, in the harder direction, less the clean wall's barrier, in eV", "methods_and_checks": ["Plane-wave PAW DFT at 0 K in the DFT code. The structures are r²SCAN+rVV10's, and the other methods are single points on those, scaled to their own lattices. These barriers are for a periodic cell, and none has been checked against a measurement. In AlN eight defects' effects on one changed by 100% of their mean size, on average, in a cell of twice the area."], "members": [{"member": "HfO₂", "note": "The defect's own distortion blurs where the wall lies, so the wall's places are only numbered, as the bands join them. A wall can slide as it relaxes, and several starts can end as one, so the numbered places needn't be those where it was put, nor evenly spaced. Switching carries one part of the defect along, and a wall that leaves it behind wasn't calculated.", "r²SCAN+rVV10": 0.792, "r²SCAN": 0.848, "PBEsol": 0.725, "LDA": 0.628, "HSE06": 0.873}, {"member": "Hf₀.₅Zr₀.₅O₂ (ordered, in planes that alternate along c)", "note": "Deep in A the defect shifted 1 of the rows beside it by over a third of a reversal. Deep in B the defect shifted 1 of the rows beside it by over a third of a reversal. Band 3 has more humps than its images resolve, so a lower form or path may have been missed. Switching carries one part of the defect along, and a wall that leaves it behind wasn't calculated.", "r²SCAN": 0.947, "PBEsol": 0.745, "LDA": 0.697, "HSE06": 0.933}]}]}